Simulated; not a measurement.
{"series": "The cleavage of B2 RuAl on (1 1 0), with guests on Al sites, 1 in 4 cells", "what_changes": "the guest", "about": "These values are gathered from the members' own records, and the series may have further members that aren't given here. A pair of members is compared in the methods that have both. The methods disagree on it if two put it in opposite orders, each by more than any stated margin, and it's otherwise too close to tell if one is within that margin. Signs are counted likewise. A percentage is null where the mean size is within the margin. Agreement between methods doesn't show that they're right.", "quantities": [{"quantity": "the change in the relaxed work of separation, in eV for each guest", "methods_and_checks": ["The work of separation is the energy to part the crystal at a cut, per unit area, and so is the sum of the two new faces' energies. The rigid one moves the two sides apart with no atom relaxed, and the traction is its slope with the opening. The relaxed work's change for each guest is the guest's energy on the new face less that in the crystal, which is the segregation energy in Rice and Wang's theory of embrittlement. A negative one weakens the crystal. The number of guests is fixed, as in a fast fracture, and every cell is neutral. r²SCAN relaxed a member in VASP 6.6.1 (a patched build), and any other functional is a single point on its structures, strained to its own lattice but for HSE06 and r²SCAN+rVV10. Values of this sort haven't been checked against measurements."], "members": [{"member": "Si", "note": "From either of two starts, a single point for PBEsol's value kept under half the moments of the state that it repeats, so it may be another magnetic state's. From either of two starts, a single point for RPBE's value kept under half the moments of the state that it repeats, so it may be another magnetic state's. A trial of moments didn't converge, so a lower magnetic state may have been missed. r²SCAN gave the host's atoms at the faces moments of up to 0.38 μB, though the crystal isn't a magnet. It tends to overstate metals' magnetism.", "r2SCAN": -0.12, "PBEsol": -0.05, "RPBE": -0.12, "r2SCAN+rVV10": -0.1}, {"member": "Sc", "note": "From either of two starts, a single point for PBEsol's value kept under half the moments of the state that it repeats, so it may be another magnetic state's. From either of two starts, a single point for RPBE's value kept under half the moments of the state that it repeats, so it may be another magnetic state's. r²SCAN gave the host's atoms at the faces moments of up to 0.37 μB, though the crystal isn't a magnet. It tends to overstate metals' magnetism.", "r2SCAN": -0.53, "PBEsol": -0.51, "RPBE": -0.48, "r2SCAN+rVV10": -0.52}, {"member": "Ti", "note": "From either of two starts, a single point for PBEsol's value kept under half the moments of the state that it repeats, so it may be another magnetic state's. From either of two starts, a single point for RPBE's value kept under half the moments of the state that it repeats, so it may be another magnetic state's. r²SCAN gave the host's atoms at the faces moments of up to 0.35 μB, though the crystal isn't a magnet. It tends to overstate metals' magnetism.", "r2SCAN": 0.33, "PBEsol": 0.31, "RPBE": 0.29, "r2SCAN+rVV10": 0.35}, {"member": "V", "note": "From either of two starts, a single point for PBEsol's value kept under half the moments of the state that it repeats, so it may be another magnetic state's. From either of two starts, a single point for RPBE's value kept under half the moments of the state that it repeats, so it may be another magnetic state's. r²SCAN gave the host's atoms at the faces moments of up to 0.36 μB, though the crystal isn't a magnet. It tends to overstate metals' magnetism.", "r2SCAN": 0.57, "PBEsol": 0.51, "RPBE": 0.47, "r2SCAN+rVV10": 0.61}, {"member": "Fe", "note": "From either of two starts, a single point for PBEsol's value kept under half the moments of the state that it repeats, so it may be another magnetic state's. From either of two starts, a single point for RPBE's value kept under half the moments of the state that it repeats, so it may be another magnetic state's. A trial of moments didn't converge, so a lower magnetic state may have been missed. r²SCAN gave the host's atoms at the faces moments of up to 0.43 μB, though the crystal isn't a magnet. It tends to overstate metals' magnetism.", "r2SCAN": 0.25, "PBEsol": 0.35, "RPBE": 0.24, "r2SCAN+rVV10": 0.29}, {"member": "Cu", "note": "From either of two starts, a single point for PBEsol's value kept under half the moments of the state that it repeats, so it may be another magnetic state's. From either of two starts, a single point for RPBE's value kept under half the moments of the state that it repeats, so it may be another magnetic state's. r²SCAN gave the host's atoms at the faces moments of up to 0.64 μB, though the crystal isn't a magnet. It tends to overstate metals' magnetism.", "r2SCAN": -0.23, "PBEsol": -0.16, "RPBE": -0.27, "r2SCAN+rVV10": -0.2}, {"member": "Zn", "note": "From either of two starts, a single point for PBEsol's value kept under half the moments of the state that it repeats, so it may be another magnetic state's. From either of two starts, a single point for RPBE's value kept under half the moments of the state that it repeats, so it may be another magnetic state's. r²SCAN gave the host's atoms at the faces moments of up to 0.52 μB, though the crystal isn't a magnet. It tends to overstate metals' magnetism.", "r2SCAN": -0.47, "PBEsol": -0.41, "RPBE": -0.5, "r2SCAN+rVV10": -0.44}, {"member": "Ga", "note": "From either of two starts, a single point for PBEsol's value kept under half the moments of the state that it repeats, so it may be another magnetic state's. From either of two starts, a single point for RPBE's value kept under half the moments of the state that it repeats, so it may be another magnetic state's. r²SCAN gave the host's atoms at the faces moments of up to 0.36 μB, though the crystal isn't a magnet. It tends to overstate metals' magnetism.", "r2SCAN": -0.44, "PBEsol": -0.39, "RPBE": -0.46, "r2SCAN+rVV10": -0.41}, {"member": "Ge", "note": "From either of two starts, a single point for PBEsol's value kept under half the moments of the state that it repeats, so it may be another magnetic state's. From either of two starts, a single point for RPBE's value kept under half the moments of the state that it repeats, so it may be another magnetic state's. r²SCAN gave the host's atoms at the faces moments of up to 0.36 μB, though the crystal isn't a magnet. It tends to overstate metals' magnetism.", "r2SCAN": -0.57, "PBEsol": -0.51, "RPBE": -0.59, "r2SCAN+rVV10": -0.53}, {"member": "Zr", "note": "From either of two starts, a single point for PBEsol's value kept under half the moments of the state that it repeats, so it may be another magnetic state's. From either of two starts, a single point for RPBE's value kept under half the moments of the state that it repeats, so it may be another magnetic state's. A trial of moments didn't converge, so a lower magnetic state may have been missed. r²SCAN gave the host's atoms at the faces moments of up to 0.36 μB, though the crystal isn't a magnet. It tends to overstate metals' magnetism.", "r2SCAN": -0.43, "PBEsol": -0.4, "RPBE": -0.33, "r2SCAN+rVV10": -0.41}, {"member": "Nb", "note": "From either of two starts, a single point for PBEsol's value kept under half the moments of the state that it repeats, so it may be another magnetic state's. From either of two starts, a single point for RPBE's value kept under half the moments of the state that it repeats, so it may be another magnetic state's. A trial of moments didn't converge, so a lower magnetic state may have been missed. r²SCAN gave the host's atoms at the faces moments of up to 0.35 μB, though the crystal isn't a magnet. It tends to overstate metals' magnetism.", "r2SCAN": 0.33, "PBEsol": 0.31, "RPBE": 0.32, "r2SCAN+rVV10": 0.37}, {"member": "Mo", "note": "From either of two starts, a single point for PBEsol's value kept under half the moments of the state that it repeats, so it may be another magnetic state's. From either of two starts, a single point for RPBE's value kept under half the moments of the state that it repeats, so it may be another magnetic state's. A trial of moments didn't converge, so a lower magnetic state may have been missed. r²SCAN gave the host's atoms at the faces moments of up to 0.37 μB, though the crystal isn't a magnet. It tends to overstate metals' magnetism.", "r2SCAN": 0.54, "PBEsol": 0.47, "RPBE": 0.45, "r2SCAN+rVV10": 0.6}, {"member": "In", "note": "From either of two starts, a single point for PBEsol's value kept under half the moments of the state that it repeats, so it may be another magnetic state's. From either of two starts, a single point for RPBE's value kept under half the moments of the state that it repeats, so it may be another magnetic state's. r²SCAN gave the host's atoms at the faces moments of up to 0.35 μB, though the crystal isn't a magnet. It tends to overstate metals' magnetism.", "r2SCAN": -1.36, "PBEsol": -1.28, "RPBE": -1.35, "r2SCAN+rVV10": -1.32}, {"member": "Sn", "note": "From either of two starts, a single point for PBEsol's value kept under half the moments of the state that it repeats, so it may be another magnetic state's. From either of two starts, a single point for RPBE's value kept under half the moments of the state that it repeats, so it may be another magnetic state's. A trial of moments didn't converge, so a lower magnetic state may have been missed. r²SCAN gave the host's atoms at the faces moments of up to 0.34 μB, though the crystal isn't a magnet. It tends to overstate metals' magnetism.", "r2SCAN": -1.26, "PBEsol": -1.2, "RPBE": -1.24, "r2SCAN+rVV10": -1.22}, {"member": "Hf", "note": "From either of two starts, a single point for PBEsol's value kept under half the moments of the state that it repeats, so it may be another magnetic state's. From either of two starts, a single point for RPBE's value kept under half the moments of the state that it repeats, so it may be another magnetic state's. r²SCAN gave the host's atoms at the faces moments of up to 0.36 μB, though the crystal isn't a magnet. It tends to overstate metals' magnetism.", "r2SCAN": -0.1, "PBEsol": -0.14, "RPBE": -0.1, "r2SCAN+rVV10": -0.06}, {"member": "Ta", "note": "From either of two starts, a single point for PBEsol's value kept under half the moments of the state that it repeats, so it may be another magnetic state's. From either of two starts, a single point for RPBE's value kept under half the moments of the state that it repeats, so it may be another magnetic state's. A trial of moments didn't converge, so a lower magnetic state may have been missed. r²SCAN gave the host's atoms at the faces moments of up to 0.35 μB, though the crystal isn't a magnet. It tends to overstate metals' magnetism.", "r2SCAN": 0.53, "PBEsol": 0.47, "RPBE": 0.48, "r2SCAN+rVV10": 0.59}, {"member": "W", "note": "From either of two starts, a single point for PBEsol's value kept under half the moments of the state that it repeats, so it may be another magnetic state's. From either of two starts, a single point for RPBE's value kept under half the moments of the state that it repeats, so it may be another magnetic state's. r²SCAN gave the host's atoms at the faces moments of up to 0.38 μB, though the crystal isn't a magnet. It tends to overstate metals' magnetism.", "r2SCAN": 0.77, "PBEsol": 0.68, "RPBE": 0.66, "r2SCAN+rVV10": 0.83}], "agreement": {"margin": 0.03, "all methods": {"on_each_member's_sign": {"agree": 17, "disagree": 0}, "on_each_pair's_order": {"agree": 122, "disagree": 3, "too_close_to_tell": 11}}, "PBEsol against r2SCAN": {"on_each_member's_sign": {"agree": 17, "disagree": 0}, "on_each_pair's_order": {"agree": 125, "disagree": 2, "too_close_to_tell": 9}, "mean_difference": 0.0141, "mean_absolute_difference_as_percent_of_the_mean_size": 10.9, "mean_absolute_difference_in_changes_between_members_as_percent_of_their_mean_size": 9.9}, "RPBE against r2SCAN": {"on_each_member's_sign": {"agree": 17, "disagree": 0}, "on_each_pair's_order": {"agree": 127, "disagree": 0, "too_close_to_tell": 9}, "mean_difference": -0.02, "mean_absolute_difference_as_percent_of_the_mean_size": 7.9, "mean_absolute_difference_in_changes_between_members_as_percent_of_their_mean_size": 8.2}, "r2SCAN+rVV10 against r2SCAN": {"on_each_member's_sign": {"agree": 17, "disagree": 0}, "on_each_pair's_order": {"agree": 127, "disagree": 0, "too_close_to_tell": 9}, "mean_difference": 0.0365, "mean_absolute_difference_as_percent_of_the_mean_size": 7.0, "mean_absolute_difference_in_changes_between_members_as_percent_of_their_mean_size": 2.3}}}, {"quantity": "the change in the peak of the rigid traction, in per cent", "methods_and_checks": ["The work of separation is the energy to part the crystal at a cut, per unit area, and so is the sum of the two new faces' energies. The rigid one moves the two sides apart with no atom relaxed, and the traction is its slope with the opening. The relaxed work's change for each guest is the guest's energy on the new face less that in the crystal, which is the segregation energy in Rice and Wang's theory of embrittlement. A negative one weakens the crystal. The number of guests is fixed, as in a fast fracture, and every cell is neutral. r²SCAN relaxed a member in VASP 6.6.1 (a patched build), and any other functional is a single point on its structures, strained to its own lattice but for HSE06 and r²SCAN+rVV10. Values of this sort haven't been checked against measurements."], "members": [{"member": "Si", "note": "From either of two starts, a single point for PBEsol's value kept under half the moments of the state that it repeats, so it may be another magnetic state's. From either of two starts, a single point for RPBE's value kept under half the moments of the state that it repeats, so it may be another magnetic state's. A trial of moments didn't converge, so a lower magnetic state may have been missed. r²SCAN gave the host's atoms at the faces moments of up to 0.38 μB, though the crystal isn't a magnet. It tends to overstate metals' magnetism.", "r2SCAN": 0.5, "PBEsol": 1.1, "RPBE": 0.9, "r2SCAN+rVV10": 0.6}, {"member": "Sc", "note": "From either of two starts, a single point for PBEsol's value kept under half the moments of the state that it repeats, so it may be another magnetic state's. From either of two starts, a single point for RPBE's value kept under half the moments of the state that it repeats, so it may be another magnetic state's. r²SCAN gave the host's atoms at the faces moments of up to 0.37 μB, though the crystal isn't a magnet. It tends to overstate metals' magnetism.", "r2SCAN": -4.8, "PBEsol": -3.0, "RPBE": -3.5, "r2SCAN+rVV10": -4.4}, {"member": "Ti", "note": "From either of two starts, a single point for PBEsol's value kept under half the moments of the state that it repeats, so it may be another magnetic state's. From either of two starts, a single point for RPBE's value kept under half the moments of the state that it repeats, so it may be another magnetic state's. r²SCAN gave the host's atoms at the faces moments of up to 0.35 μB, though the crystal isn't a magnet. It tends to overstate metals' magnetism.", "r2SCAN": 1.4, "PBEsol": 1.9, "RPBE": 1.7, "r2SCAN+rVV10": 1.6}, {"member": "V", "note": "From either of two starts, a single point for PBEsol's value kept under half the moments of the state that it repeats, so it may be another magnetic state's. From either of two starts, a single point for RPBE's value kept under half the moments of the state that it repeats, so it may be another magnetic state's. r²SCAN gave the host's atoms at the faces moments of up to 0.36 μB, though the crystal isn't a magnet. It tends to overstate metals' magnetism.", "r2SCAN": 3.9, "PBEsol": 4.2, "RPBE": 4.2, "r2SCAN+rVV10": 4.0}, {"member": "Fe", "note": "From either of two starts, a single point for PBEsol's value kept under half the moments of the state that it repeats, so it may be another magnetic state's. From either of two starts, a single point for RPBE's value kept under half the moments of the state that it repeats, so it may be another magnetic state's. A trial of moments didn't converge, so a lower magnetic state may have been missed. r²SCAN gave the host's atoms at the faces moments of up to 0.43 μB, though the crystal isn't a magnet. It tends to overstate metals' magnetism.", "r2SCAN": -0.7, "PBEsol": 3.0, "RPBE": 2.0, "r2SCAN+rVV10": -0.3}, {"member": "Cu", "note": "From either of two starts, a single point for PBEsol's value kept under half the moments of the state that it repeats, so it may be another magnetic state's. From either of two starts, a single point for RPBE's value kept under half the moments of the state that it repeats, so it may be another magnetic state's. r²SCAN gave the host's atoms at the faces moments of up to 0.64 μB, though the crystal isn't a magnet. It tends to overstate metals' magnetism.", "r2SCAN": -3.0, "PBEsol": -0.6, "RPBE": -1.7, "r2SCAN+rVV10": -2.6}, {"member": "Zn", "note": "From either of two starts, a single point for PBEsol's value kept under half the moments of the state that it repeats, so it may be another magnetic state's. From either of two starts, a single point for RPBE's value kept under half the moments of the state that it repeats, so it may be another magnetic state's. r²SCAN gave the host's atoms at the faces moments of up to 0.52 μB, though the crystal isn't a magnet. It tends to overstate metals' magnetism.", "r2SCAN": -4.6, "PBEsol": -2.0, "RPBE": -3.2, "r2SCAN+rVV10": -4.2}, {"member": "Ga", "note": "From either of two starts, a single point for PBEsol's value kept under half the moments of the state that it repeats, so it may be another magnetic state's. From either of two starts, a single point for RPBE's value kept under half the moments of the state that it repeats, so it may be another magnetic state's. r²SCAN gave the host's atoms at the faces moments of up to 0.36 μB, though the crystal isn't a magnet. It tends to overstate metals' magnetism.", "r2SCAN": -2.5, "PBEsol": -1.9, "RPBE": -2.7, "r2SCAN+rVV10": -2.2}, {"member": "Ge", "note": "From either of two starts, a single point for PBEsol's value kept under half the moments of the state that it repeats, so it may be another magnetic state's. From either of two starts, a single point for RPBE's value kept under half the moments of the state that it repeats, so it may be another magnetic state's. r²SCAN gave the host's atoms at the faces moments of up to 0.36 μB, though the crystal isn't a magnet. It tends to overstate metals' magnetism.", "r2SCAN": -3.0, "PBEsol": -2.2, "RPBE": -3.2, "r2SCAN+rVV10": -2.6}, {"member": "Zr", "note": "From either of two starts, a single point for PBEsol's value kept under half the moments of the state that it repeats, so it may be another magnetic state's. From either of two starts, a single point for RPBE's value kept under half the moments of the state that it repeats, so it may be another magnetic state's. A trial of moments didn't converge, so a lower magnetic state may have been missed. r²SCAN gave the host's atoms at the faces moments of up to 0.36 μB, though the crystal isn't a magnet. It tends to overstate metals' magnetism.", "r2SCAN": -3.1, "PBEsol": -1.6, "RPBE": -1.8, "r2SCAN+rVV10": -2.8}, {"member": "Nb", "note": "From either of two starts, a single point for PBEsol's value kept under half the moments of the state that it repeats, so it may be another magnetic state's. From either of two starts, a single point for RPBE's value kept under half the moments of the state that it repeats, so it may be another magnetic state's. A trial of moments didn't converge, so a lower magnetic state may have been missed. r²SCAN gave the host's atoms at the faces moments of up to 0.35 μB, though the crystal isn't a magnet. It tends to overstate metals' magnetism.", "r2SCAN": 1.6, "PBEsol": 2.8, "RPBE": 2.9, "r2SCAN+rVV10": 1.8}, {"member": "Mo", "note": "From either of two starts, a single point for PBEsol's value kept under half the moments of the state that it repeats, so it may be another magnetic state's. From either of two starts, a single point for RPBE's value kept under half the moments of the state that it repeats, so it may be another magnetic state's. A trial of moments didn't converge, so a lower magnetic state may have been missed. r²SCAN gave the host's atoms at the faces moments of up to 0.37 μB, though the crystal isn't a magnet. It tends to overstate metals' magnetism.", "r2SCAN": 4.2, "PBEsol": 4.7, "RPBE": 4.6, "r2SCAN+rVV10": 4.4}, {"member": "In", "note": "From either of two starts, a single point for PBEsol's value kept under half the moments of the state that it repeats, so it may be another magnetic state's. From either of two starts, a single point for RPBE's value kept under half the moments of the state that it repeats, so it may be another magnetic state's. r²SCAN gave the host's atoms at the faces moments of up to 0.35 μB, though the crystal isn't a magnet. It tends to overstate metals' magnetism.", "r2SCAN": -6.6, "PBEsol": -4.7, "RPBE": -6.0, "r2SCAN+rVV10": -6.1}, {"member": "Sn", "note": "From either of two starts, a single point for PBEsol's value kept under half the moments of the state that it repeats, so it may be another magnetic state's. From either of two starts, a single point for RPBE's value kept under half the moments of the state that it repeats, so it may be another magnetic state's. A trial of moments didn't converge, so a lower magnetic state may have been missed. r²SCAN gave the host's atoms at the faces moments of up to 0.34 μB, though the crystal isn't a magnet. It tends to overstate metals' magnetism.", "r2SCAN": -5.0, "PBEsol": -4.4, "RPBE": -5.5, "r2SCAN+rVV10": -4.6}, {"member": "Hf", "note": "From either of two starts, a single point for PBEsol's value kept under half the moments of the state that it repeats, so it may be another magnetic state's. From either of two starts, a single point for RPBE's value kept under half the moments of the state that it repeats, so it may be another magnetic state's. r²SCAN gave the host's atoms at the faces moments of up to 0.36 μB, though the crystal isn't a magnet. It tends to overstate metals' magnetism.", "r2SCAN": -1.2, "PBEsol": -0.1, "RPBE": -0.3, "r2SCAN+rVV10": -0.7}, {"member": "Ta", "note": "From either of two starts, a single point for PBEsol's value kept under half the moments of the state that it repeats, so it may be another magnetic state's. From either of two starts, a single point for RPBE's value kept under half the moments of the state that it repeats, so it may be another magnetic state's. A trial of moments didn't converge, so a lower magnetic state may have been missed. r²SCAN gave the host's atoms at the faces moments of up to 0.35 μB, though the crystal isn't a magnet. It tends to overstate metals' magnetism.", "r2SCAN": 3.3, "PBEsol": 4.1, "RPBE": 4.3, "r2SCAN+rVV10": 3.4}, {"member": "W", "note": "From either of two starts, a single point for PBEsol's value kept under half the moments of the state that it repeats, so it may be another magnetic state's. From either of two starts, a single point for RPBE's value kept under half the moments of the state that it repeats, so it may be another magnetic state's. r²SCAN gave the host's atoms at the faces moments of up to 0.38 μB, though the crystal isn't a magnet. It tends to overstate metals' magnetism.", "r2SCAN": 6.2, "PBEsol": 6.4, "RPBE": 6.7, "r2SCAN+rVV10": 6.4}], "agreement": {"margin": 1.0, "all methods": {"on_each_member's_sign": {"agree": 13, "disagree": 0, "too_close_to_tell": 4}, "on_each_pair's_order": {"agree": 111, "disagree": 2, "too_close_to_tell": 23}}, "PBEsol against r2SCAN": {"on_each_member's_sign": {"agree": 13, "disagree": 0, "too_close_to_tell": 4}, "on_each_pair's_order": {"agree": 112, "disagree": 2, "too_close_to_tell": 22}, "mean_difference": 1.24, "mean_absolute_difference_as_percent_of_the_mean_size": 37.9, "mean_absolute_difference_in_changes_between_members_as_percent_of_their_mean_size": 23.9}, "RPBE against r2SCAN": {"on_each_member's_sign": {"agree": 14, "disagree": 0, "too_close_to_tell": 3}, "on_each_pair's_order": {"agree": 113, "disagree": 1, "too_close_to_tell": 22}, "mean_difference": 0.753, "mean_absolute_difference_as_percent_of_the_mean_size": 26.3, "mean_absolute_difference_in_changes_between_members_as_percent_of_their_mean_size": 19.7}, "r2SCAN+rVV10 against r2SCAN": {"on_each_member's_sign": {"agree": 14, "disagree": 0, "too_close_to_tell": 3}, "on_each_pair's_order": {"agree": 120, "disagree": 0, "too_close_to_tell": 16}, "mean_difference": 0.3, "mean_absolute_difference_as_percent_of_the_mean_size": 9.2, "mean_absolute_difference_in_changes_between_members_as_percent_of_their_mean_size": 3.6}}}]}